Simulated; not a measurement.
{"formula": "Ba7In4Ge9", "space_group": "Fmm2", "property": "Bader charges", "method": {"name": "r²SCAN, with Bader's analysis of the density", "program": "our DFT code", "known_error": "In our tests on over 100 crystals, our DFT code's and VASP's mean charges of an element differed by 0.01 e in the median, and by about 0.3 e at most, in perchlorates, where our DFT code's match a calculation with all the electrons."}, "notes": ["Sites are numbered by element in the order of the structure's list, and are given only where an element's atoms differ by 0.05 e or more.", "A Bader charge is not an oxidation state: in a salt it's usually smaller, and in an alloy it also counts how the atoms share the space.", "Our own script averages the atoms' charges, and gives any maximum of the density on a bond between two like atoms of a non-metal or metalloid to those atoms.", "Electrons between the atoms, as in an electride, count as an atom's unless the density has a maximum there."], "structure": {"cell": {"a": 10.531, "b": 26.718, "c": 8.893}, "sites": [["Ba", "4a", 0, 0, 0], ["Ba", "8b", 0.25, 0.25, 0.0622], ["Ba", "16e", 0.2192, 0.1012, 0.3224], ["In", "8c", 0, 0.0636, 0.6416], ["In", "8c", 0, 0.1997, 0.8189], ["Ge", "4a", 0, 0, 0.3822], ["Ge", "8c", 0, 0.1423, 0.0613], ["Ge", "8c", 0, 0.1585, 0.5529], ["Ge", "8c", 0, 0.2008, 0.2981], ["Ge", "8d", 0.1945, 0, 0.5756]], "relaxed_in": "r²SCAN", "starting_structure": "a guess, made by putting other elements into another crystal's structure, and relaxing or resizing it with learned potentials"}, "values": {"mean_charges_e": {"Ba": 1.24, "In": -0.13, "Ge": -0.91}, "charges_of_unlike_sites_e": {"In1": -0.1, "In2": -0.15, "Ge1": -0.8, "Ge2": -0.97, "Ge3": -0.93, "Ge4": -0.82, "Ge5": -0.96}, "mean_basin_volumes_Å3": {"Ba": 30.4, "In": 29.1, "Ge": 32.9}}, "ground_state": {"method": "r²SCAN", "program": "our DFT code", "energy_above_hull_meV_per_atom": 57, "magnetic_order": "none"}, "run_times": {"this_property": ["Our DFT code, r²SCAN single point with Bader charges (20 atoms, 147 k-points): 60 s on 16 vCPUs (Intel Xeon)."]}}